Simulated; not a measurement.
{"property": "nucleation of a metal on a surface: a small cluster, flat against heaped", "metal": "Al", "atoms": 4, "substrate": "bare WC(0001), ending in W", "series": ["Al clusters on bare WC(0001), ending in W, by the number of atoms", "Clusters of 4 atoms on bare WC(0001), ending in W, by the metal", "Clusters of 4 Al atoms, by the substrate"], "slab": "The slab was cut from the bulk crystal, with 7 atomic layers, and W outermost on both sides. The lowest 3 are held at the bulk's places. Its cell has 84 atoms.", "method": "Plane-wave PAW DFT, with a dipole correction, a 3×3 k-mesh and 0.15 eV of Gaussian smearing, from which the energies are extrapolated to none. r²SCAN+rVV10 (cutoff 450 eV) chose the structures. RPBE (420 eV) and PBEsol (420 eV) relaxed those again wherever they give a value, with no wider search. All are on r²SCAN+rVV10's lattice. In the DFT code each final energy had a search for lower electronic states with collinear spins, which doesn't try every magnetic order. There is no spin–orbit, zero-point or thermal term, and no vibrations were calculated. The free atom is in each method's lowest state, which needn't be the real atom's.", "search": "The learned potentials PET-MAD-S v1.6.0 and PET-OMat-S v1.0.0 (with D3) and a third one relaxed 450 random, grown and altered starts, and any that split or came within 4.3 Å of its periodic image was dropped. r²SCAN+rVV10 at 450 eV on a 2×2 k-mesh shifted off Γ began to relax 17 of their low structures, and went on with 7, of which 4 had the full settings. A potential also chose some of the relaxations' steps, but every structure here ends on DFT's own forces (at most 0.06 eV/Å, or 0.08 in the other relaxed methods). PBEsol's values for the lone adatom are from another structure, which another search had chosen, and which is 0.10 eV lower in that method. RPBE's values for the lone adatom are from another structure, which another search had chosen, and which is 0.11 eV lower in that method. The lone adatom was relaxed from a structure that another search had found.", "definitions": "A cluster is heaped if an atom sits on top of others, or stands over 1.2 Å above one and clearly further from the slab, so an upright one counts. Any other is called flat, and can be tilted, puckered or even three-dimensional. Either may be a saddle. One under which a bond of the slab has parted counts apart, as reacted. Reactions, alloying and defects weren't searched for. But for their difference, the energies are of the lower of flat and heaped, and a positive binding is a gain.", "known_errors": "This method missed our own marks against measurements. In r²SCAN+rVV10, dimers' binding on metals had a median error of 47% (0.09 eV; always guessing the measured median gives 34%), too strong in 6 of 14, with the right sign in 10 of 11 changes over 0.1 eV. Lone atoms' binding, nearly all on metals, had a median error of 26% (0.53 eV; always guessing the measured median gives 15%), too strong in 21 of 26, with the right sign in 48 of 62 changes over 0.1 eV. Whether the flat cluster of six is the lower gave the observed wetting in 50 of 59 pairs, and wrongly said 'wets' in 9 and 'does not wet' in 0, while guessing that metals alone are wetted gets 50. No nitride, silica or passivated face was among these. A search of twice the effort from another seed, on 25 random pairs of this sort, ended over 0.1 eV lower for 8 of 129 structures and as much higher for 1 (by at most 1.2 eV, or 11% of that one's binding against free atoms). It found 6 forms that the first hadn't, and missed 3. With a denser mesh (and a metal one layer thicker) or a wider sheet, the binding per atom of 12 clusters of four against free atoms moved by at most 0.09 eV (2%). Heaped less flat moved by at most 0.11 eV (10% of its mean size), but for one case whose new search missed the lowest heap, by 2.0 eV.", "doubts": ["Some of these results are doubtful; see the notes after them."], "energies_eV": {"heaped less flat, for the whole cluster (positive if flat is lower)": {"r²SCAN+rVV10": 1.69, "RPBE": 1.33, "PBEsol": 1.66}, "binding per atom, against lone adatoms": {"r²SCAN+rVV10": 0.86, "RPBE": 0.81, "PBEsol": 0.9}, "binding of the last atom, against a lone adatom": {"r²SCAN+rVV10": 1.0, "RPBE": 0.9, "PBEsol": 0.99}, "energy per atom over the bulk metal": {"r²SCAN+rVV10": -0.59, "RPBE": -0.43, "PBEsol": -0.52}, "binding per atom, against free atoms": {"r²SCAN+rVV10": 4.33, "RPBE": 3.59, "PBEsol": 4.33}, "binding against two clusters, of 2 and 2 atoms": {"r²SCAN+rVV10": 1.69, "RPBE": 1.54, "PBEsol": 1.7}}, "agreement_on_the_sign": {"heaped less flat, for the whole cluster (positive if flat is lower)": "all 3 methods agree", "binding per atom, against lone adatoms": "all 3 methods agree"}, "structures_in_r²SCAN+rVV10": {"surface_cell_ang": [[10.07, 0.0], [-5.04, 8.72]], "flat": {"shape": "planar", "raised_atoms": 0, "distances_between_neighbours_ang": [2.54, 2.57, 2.62, 2.73], "each_atom's_nearest_in_the_slab_ang": ["W 2.63, W 2.66, W 2.84", "W 2.68, W 2.75, W 2.84", "W 2.59, W 2.68, W 2.87", "W 2.55, W 2.73"], "heights_over_the_clean_slab's_highest_atom_but_H_ang": [2.11, 2.19, 2.12, 2.16], "largest_move_of_a_slab_atom_but_H_ang": 0.1, "atoms'_Hirshfeld_moments_muB": [0.0, 0.0, 0.0, 0.0], "moment_of_the_cell_muB": 0.0, "work_function_eV": 4.26, "binding_within_the_cluster_lifted_off_and_frozen_eV": 5.79, "binding_of_that_frozen_cluster_to_the_slab_eV": 11.51, "distance_to_its_periodic_image_ang": 5.9, "atoms_from_its_middle_ang": ["Al -0.61 -2.25 -0.04", "Al -0.82 0.36 0.05", "Al 1.59 -0.92 -0.03", "Al -0.15 2.81 0.02"], "nearest_slab_atoms_ang": ["W 1.06 3.43 -2.13", "W 1.02 0.52 -2.11", "W -1.60 -1.00 -2.13", "W 1.04 -2.53 -2.09", "W -1.57 1.88 -2.12", "W -1.51 -3.92 -2.16", "W 3.52 -1.01 -2.14", "W -1.50 4.80 -2.15"]}, "heaped": {"shape": "three-dimensional", "raised_atoms": 1, "distances_between_neighbours_ang": [2.55, 2.55, 2.58, 2.58, 3.14, 3.18], "each_atom's_nearest_in_the_slab_ang": ["W 4.06", "W 2.69, W 2.74, W 2.76", "W 2.69, W 2.74, W 2.76", "W 2.61, W 2.61"], "heights_over_the_clean_slab's_highest_atom_but_H_ang": [4.1, 2.15, 2.15, 2.14], "largest_move_of_a_slab_atom_but_H_ang": 0.09, "atoms'_Hirshfeld_moments_muB": [0.0, 0.0, 0.0, 0.0], "moment_of_the_cell_muB": 0.0, "work_function_eV": 4.54, "binding_within_the_cluster_lifted_off_and_frozen_eV": 6.24, "binding_of_that_frozen_cluster_to_the_slab_eV": 9.37, "distance_to_its_periodic_image_ang": 7.5, "atoms_from_its_middle_ang": ["Al 0.41 0.71 1.46", "Al -1.17 1.15 -0.48", "Al 1.58 -0.44 -0.48", "Al -0.82 -1.41 -0.50"], "nearest_slab_atoms_ang": ["W 0.64 -1.94 -2.60", "W -2.00 -0.42 -2.60", "W 3.17 -0.40 -2.65", "W -1.93 2.54 -2.65", "W 0.60 1.04 -2.57", "W -1.92 -3.32 -2.64"]}}, "lone_adatom": {"binding_against_the_free_atom_eV": {"r²SCAN+rVV10": 3.46, "RPBE": 2.78, "PBEsol": 3.44}, "in_r²SCAN+rVV10": {"each_atom's_nearest_in_the_slab_ang": ["W 2.60, W 2.60"], "heights_over_the_clean_slab's_highest_atom_but_H_ang": [2.1], "largest_move_of_a_slab_atom_but_H_ang": 0.07, "bader_charge_e": 0.61, "atoms'_Hirshfeld_moments_muB": [0.8], "moment_of_the_cell_muB": 2.0, "work_function_eV": 4.75}}, "free_atom's_unpaired_electrons": {"r²SCAN+rVV10": 1.0, "RPBE": 1.0, "PBEsol": 1.0}, "bulk_metal_cohesive_energy_eV": {"r²SCAN+rVV10": 3.74, "RPBE": 3.16, "PBEsol": 3.81}, "clean_slab_in_r²SCAN+rVV10": {"work_function_eV": 5.18}, "other_runs": "Those of the lone adatom, the clean slab and the other references are in this pair's record of two atoms, and each smaller cluster's in its own.", "notes_on_the_results": {"doubts": ["With 4 Al a learned potential gave a lower structure that came too near its periodic image, such as an endless chain, so a larger cell may hold a lower and longer shape."]}, "run_times": ["relaxations with a learned potential, and not DFT, 5 runs (88 atoms): 1 to 8 s each on one shared H100.", "search for a cluster's structures on the learned potential PET-MAD-S v1.6.0 (88 atoms): 424 s on 8 vCPUs (AMD EPYC).", "search for a cluster's structures on the learned potential PET-OMat-S v1.0.0 (88 atoms): 302 s on 8 vCPUs (Intel Xeon).", "r²SCAN+rVV10 points of a first look at a cluster, in the DFT code, 8 runs (88 atoms): 56 to 117 s each on 8 vCPUs (AMD EPYC, AMD EPYC 9755, Intel Xeon).", "r²SCAN+rVV10 points of a first look at a cluster (first steps chosen on PET-MAD-S v1.6.0, corrected to them), in the DFT code, 4 runs (88 atoms): 70 to 109 s each on 8 vCPUs (AMD EPYC, Intel Xeon).", "r²SCAN+rVV10 points of a first look at a cluster (first steps chosen on PET-OMat-S v1.0.0, corrected to them), in the DFT code, 5 runs (88 atoms): 73 to 116 s each on 8 vCPUs (AMD EPYC 9755, Intel Xeon).", "r²SCAN+rVV10 points that relax a cluster (first steps chosen on PET-OMat-S v1.0.0, corrected to them), in the DFT code, 2 runs (88 atoms): 119 to 174 s each on 8 vCPUs (AMD EPYC 9755, Intel Xeon).", "r²SCAN+rVV10 points that relax a cluster, in the DFT code (88 atoms): 68 s on 8 vCPUs (AMD EPYC).", "r²SCAN+rVV10 points that relax a cluster, with the search for lower states, in the DFT code, 2 runs (88 atoms): 579 to 1,203 s each on 16 vCPUs (Intel Xeon, Intel Xeon 6975P-C).", "r²SCAN+rVV10 points that relax a cluster, with the search for lower states (first steps chosen on PET-OMat-S v1.0.0, corrected to them), in the DFT code (88 atoms): 552 s on 16 vCPUs (AMD EPYC).", "r²SCAN+rVV10 points that relax a cluster, with the search for lower states (first steps chosen on PET-MAD-S v1.6.0, corrected to them), in the DFT code (88 atoms): 1,100 s on 16 vCPUs (Intel Xeon).", "RPBE points that relax a cluster, with the search for lower states (first steps chosen on PET-OMat-S v1.0.0, corrected to them), in the DFT code (88 atoms): 306 s on 16 vCPUs (Intel Xeon).", "PBEsol points that relax a cluster, with the search for lower states (first steps chosen on PET-OMat-S v1.0.0, corrected to them), in the DFT code (88 atoms): 247 s on 16 vCPUs (Intel Xeon).", "r²SCAN+rVV10 single points of a cluster lifted off its slab, with the search for lower states, in the DFT code, 2 runs (4 atoms): 71 to 648 s each on 8 vCPUs (AMD EPYC 9755).", "RPBE points that relax a cluster, with the search for lower states (first steps chosen on PET-MAD-S v1.6.0, corrected to them), in the DFT code (88 atoms): 829 s on 16 vCPUs (Intel Xeon).", "PBEsol points that relax a cluster, with the search for lower states (first steps chosen on PET-MAD-S v1.6.0, corrected to them), in the DFT code (88 atoms): 266 s on 16 vCPUs (AMD EPYC)."]}